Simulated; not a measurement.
{"formula": "FrNpS2", "space_group": "P6_3/mmc", "property": "a calculation that gave no result", "of": {"calculation": "an absorption spectrum", "settings": {"gap": "HSE06", "wavelength": 589, "thickness": 500}}, "method": {"name": "an absorption spectrum, for the crystal as relaxed in r²SCAN+rVV10", "program": "dft"}, "notes": ["The remaining notes are on the crystal's structure and ground state.", "Nearly all the compounds of Fr from which the hull is built are copies of like elements' compounds, so a missing competing phase is likelier than usual.", "A partly filled 5f shell has several states in r²SCAN, and a calculation can end in one that is up to 0.1 eV per atom above the lowest, with another gap and another ranking of the magnetic orders.", "The ground state's moments on neptunium are the spins alone, without the orbital moments that spin–orbit coupling brings. The real moments on neptunium, and their order, may be quite different, or they may vanish.", "With moments on an open 5f shell, the gap in r²SCAN+rVV10 was typically one to two thirds of HSE06's in our tests, both without spin–orbit coupling, which may narrow them.", "r²SCAN+rVV10 can choose the wrong magnetic order, or give one to a crystal that really has none."], "structure": {"cell": {"a": 4.2, "c": 16.307}, "sites": [["Fr", "2c", "1/3", "2/3", 0.25], ["Np", "2a", 0, 0, 0], ["S", "4f", "1/3", "2/3", 0.5906]], "relaxed_in": "r²SCAN+rVV10", "starting_structure": "a guess, made by putting other elements into another crystal's structure, with its cell estimated from like compounds, by learned potentials and a fit to DFT's volumes"}, "ground_state": {"method": "r²SCAN+rVV10", "program": "dft", "energy_above_hull_meV_per_atom": 0, "magnetic_order": "antiferromagnetic"}, "notes_on_the_results": {"notes": ["The electrons settled in another state when the spectrum was calculated."]}, "run_times": {"this_calculation": ["r²SCAN+rVV10 single point with independent-particle optics (16 atoms, 40 k-points, 1 k-point for the optics, 74 empty bands, spin-polarised): 2.4 min on 16 vCPUs (Intel Xeon)."]}}